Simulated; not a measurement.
{"series": "Interstitials at the I2 stacking fault on (0 0 0 1) in hcp Re", "what_changes": "the guest", "about": "These values are gathered from the members' own records, and the series may have further members that aren't given here. A pair of members is compared in the methods that have both. The methods disagree on it if two put it in opposite orders, each by more than any stated margin, and it's otherwise too close to tell if one is within that margin. Signs are counted likewise. A percentage is null where the mean size is within the margin. Agreement between methods doesn't show that they're right.", "quantities": [{"quantity": "the segregation energy on the lowest site found in the fault's own layers, in eV", "methods_and_checks": ["Each energy is against a site far from the fault, and is negative where the fault binds the guest. r²SCAN relaxed a member in our DFT code, with plane waves and PAW, and any other functional is a single point on that structure, scaled to its own volume but for HSE06 and TASK. These segregation energies haven't been checked against measurements."], "members": [{"member": "interstitial H", "r2SCAN": 0.133, "PBEsol": 0.12, "RPBE": 0.117, "r2SCAN in VASP": 0.133}, {"member": "interstitial He", "r2SCAN": 0.05, "PBEsol": 0.281, "RPBE": 0.035}, {"member": "interstitial B", "r2SCAN": 0.072, "PBEsol": 0.029, "RPBE": 0.038}, {"member": "interstitial C", "r2SCAN": 0.034, "PBEsol": -0.004, "RPBE": 0.01}, {"member": "interstitial N", "r2SCAN": -0.12, "PBEsol": -0.164, "RPBE": -0.13}, {"member": "interstitial O", "r2SCAN": -0.05, "PBEsol": -0.041, "RPBE": -0.074}, {"member": "interstitial F", "r2SCAN": -0.895, "PBEsol": -0.803, "RPBE": -0.876}], "agreement": {"margin": 0.01, "all methods": {"on_each_member's_sign": {"agree": 6, "disagree": 0, "too_close_to_tell": 1}, "on_each_pair's_order": {"agree": 19, "disagree": 2}}, "PBEsol against r2SCAN": {"on_each_member's_sign": {"agree": 6, "disagree": 0, "too_close_to_tell": 1}, "on_each_pair's_order": {"agree": 19, "disagree": 2}, "mean_difference": 0.0277, "mean_absolute_difference_as_percent_of_the_mean_size": 34.7, "mean_absolute_difference_in_changes_between_members_as_percent_of_their_mean_size": 32.0}, "RPBE against r2SCAN": {"on_each_member's_sign": {"agree": 6, "disagree": 0, "too_close_to_tell": 1}, "on_each_pair's_order": {"agree": 20, "disagree": 0, "too_close_to_tell": 1}, "mean_difference": -0.0149, "mean_absolute_difference_as_percent_of_the_mean_size": 10.5, "mean_absolute_difference_in_changes_between_members_as_percent_of_their_mean_size": 5.5}}}]}